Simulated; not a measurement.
{"formula": "CsRbTiTe3", "space_group": "C2/m", "property": "orbital make-up of the electronic states", "method": {"name": "r²SCAN+rVV10, with Löwdin's projections of the states", "program": "our DFT code", "known_error": "In our tests on 61 crystals, our DFT code and VASP agreed within 0.05 eV on a centre and 1 point on a share nine times in ten, but another choice of orbitals often changes a share by 10 to 60% of itself, and typically moves a centre by 0.1 eV, or by 0.3 for an early metal's d and 0.7 for a metal's p."}, "notes": ["Our DFT code projects the states on free atoms' orbitals, made orthogonal by Löwdin's method, and our own script averages over energy, so counts and shares are approximate.", "A shell's centre is the mean energy of the middle 80% of its filled states, over all its element's atoms, and its marks are the means around their 10% and 90% points. Its count includes its share of the bonds, so a formally empty shell has one too.", "Energies are from the valence-band top, and states are counted down to −17 eV. A shell may have gaps between its marks, so its centre is a mean and needn't be a level. Weight in a distant band can pull a mark far out, and the centre too.", "The shares of the highest filled and the lowest empty state are means over any states that are degenerate with them. Those within 0.3 eV can differ, since a flatter band nearby can outweigh that state.", "The rest of the states lies in shells that aren't named, such as most elements' outer s, or in no orbital, as between the atoms. Most metals' empty p shells aren't projected on, so their neighbours' counts and shares take in part of that weight.", "The empty d shell of Cs isn't projected on, so the other atoms' shares take in part of that weight.", "These states are calculated without spin–orbit coupling, which would split Cs 5p, Rb 4p and Te 5p.", "The remaining notes are on the crystal's structure and ground state.", "Without spin–orbit coupling, a narrow gap in r²SCAN+rVV10 of a compound of Sb, Te, Hg or Tl can be too wide as well as too narrow."], "structure": {"cell": {"a": 14.81, "b": 7.736, "c": 10.811, "beta": 123.57}, "sites": [["Cs", "4i", 0.1954, 0, 0.8273], ["Rb", "4i", 0.41, 0, 0.6358], ["Ti", "4i", 0.1177, 0, 0.1833], ["Te", "4g", 0, 0.2579, 0], ["Te", "4i", 0.1145, 0, 0.4161], ["Te", "4i", 0.3105, 0, 0.2439]], "relaxed_in": "r²SCAN+rVV10", "starting_structure": "a guess, made by putting other elements into another crystal's structure, and relaxing or resizing it with learned potentials"}, "values": {"filled_shells": {"Cs 5p": {"electrons_per_atom": 6.0, "centre_eV": -8.14, "lower_mark_eV": -8.2, "upper_mark_eV": -8.0}, "Rb 4p": {"electrons_per_atom": 6.0, "centre_eV": -10.79, "lower_mark_eV": -10.9, "upper_mark_eV": -10.4}, "Ti 3d": {"electrons_per_atom": 2.7, "centre_eV": -1.46, "lower_mark_eV": -4.0, "upper_mark_eV": -0.8}, "Te 5s": {"electrons_per_atom": 1.8, "centre_eV": -9.91, "lower_mark_eV": -10.8, "upper_mark_eV": -9.1}, "Te 5p": {"electrons_per_atom": 4.8, "centre_eV": -1.34, "lower_mark_eV": -2.6, "upper_mark_eV": -0.3}}, "shares_within_0.3_eV_of_the_valence_band_top_percent": {"Te 5p": 96, "Ti 3d": 1, "the rest": 3}, "shares_within_0.3_eV_of_the_conduction_band_bottom_percent": {"Ti 3d": 86, "Te 5p": 5, "Te 5s": 2, "the rest": 7}, "shares_of_the_highest_filled_state_percent": {"Te 5p": 98, "Ti 3d": 1, "the rest": 1}, "shares_of_the_lowest_empty_state_percent": {"Ti 3d": 88, "Te 5p": 4, "Te 5s": 1, "the rest": 7}}, "ground_state": {"method": "r²SCAN+rVV10", "program": "our DFT code", "energy_above_hull_meV_per_atom": 18, "magnetic_order": "none"}, "notes_on_the_results": {"notes": ["The highest energy at which Cs 5p holds most of the states is −7.99 eV, and the next band begins 4.55 eV above that. The highest energy at which Rb 4p holds most of the states is −10.59 eV, with no empty range between that and the next filled states."]}, "run_times": {"this_property": ["Our DFT code, r²SCAN+rVV10 single point with density of states (12 atoms, 5×5×5 k-mesh, 9×9×9 k-mesh for the density of states): 87 s on 16 vCPUs (Intel Xeon)."]}}